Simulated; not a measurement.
{"series": "Wet etching by HF₂⁻, with 4 further water molecules: Si–NHSiH₃, with OH or F on the centre", "what_changes": "the number of F groups on the centre", "about": "These values are gathered from the members' own records, and the series may have further members that aren't given here. A pair of members is compared in the methods that have both. The methods disagree on it if two put it in opposite orders, each by more than any stated margin, and it's otherwise too close to tell if one is within that margin. Signs are counted likewise. A percentage is null where the mean size is within the margin. Agreement between methods doesn't show that they're right.", "quantities": [{"quantity": "the free-energy barrier at 25 °C, in kJ/mol, as the largest rise from the separate reactants, their complex or an intermediate", "methods_and_checks": ["Each cluster is a free molecule, whose name gives the bond that breaks after a dash, or as atoms 1 and 2 of its SMILES, and one step's rate isn't a film's etch rate. The functionals' values are def2-TZVPD single points by PySCF 2.15.1, in SMD water unless another continuum is named, on B3LYP-D4's structures, which a learned potential proposed, and with B3LYP-D4's vibrations. Any CCSD(T) is Psi4 1.11's DLPNO, with MP2's correction to the basis limit and ωB97M-V's solvation. The separate reactants are the cluster alone, and the etchant with its waters, each at 1 mol/L but for water, which is pure. Every method's barrier is along the path whose top is the lowest found by ωB97M-V, though it may start from a minimum beside that path, and every method's highest free energy is on that same path, which needn't be the lowest by the other methods. These calculations missed their check against measurements. ωB97M-V's barriers are 13 kJ/mol (17%) off on average for molecules in water, and order 49 of 53 clearly different pairs rightly, but its differences are about as far off as the measured ones are large. Against films' etch rates it's 27 kJ/mol (30%) off for Si, Ge and their compounds, and 44 (54%) too low for metals' oxides. It orders only 24 of 35 clear pairs of films rightly, and wrongly makes nitride faster than silica in dilute HF, and Ge slower than Si in H₂O₂."], "members": [{"member": "Si(OH)₃–NHSiH₃", "note": "Associative.", "ωB97M-V": 57.8, "PBE0-D3(BJ)": 52.7, "r²SCAN-D4": 41.0, "LC-ωPBE-D3(BJ)": 59.8, "ωB97M-V in C-PCM": 56.1}, {"member": "SiF₃–NHSiH₃", "note": "Associative. Its record lists a doubt.", "ωB97M-V": 33.3, "PBE0-D3(BJ)": 34.6, "r²SCAN-D4": 29.1, "LC-ωPBE-D3(BJ)": 36.4, "ωB97M-V in C-PCM": 31.6}], "agreement": {"margin": 4.0, "all methods": {"on_each_member's_sign": {"agree": 2, "disagree": 0}, "on_each_pair's_order": {"agree": 1, "disagree": 0}}, "PBE0-D3(BJ) against ωB97M-V": {"on_each_member's_sign": {"agree": 2, "disagree": 0}, "on_each_pair's_order": {"agree": 1, "disagree": 0}, "mean_difference": -1.9, "mean_absolute_difference_as_percent_of_the_mean_size": 7.0, "mean_absolute_difference_in_changes_between_members_as_percent_of_their_mean_size": 26.1}, "r²SCAN-D4 against ωB97M-V": {"on_each_member's_sign": {"agree": 2, "disagree": 0}, "on_each_pair's_order": {"agree": 1, "disagree": 0}, "mean_difference": -10.5, "mean_absolute_difference_as_percent_of_the_mean_size": 23.1, "mean_absolute_difference_in_changes_between_members_as_percent_of_their_mean_size": 51.4}, "LC-ωPBE-D3(BJ) against ωB97M-V": {"on_each_member's_sign": {"agree": 2, "disagree": 0}, "on_each_pair's_order": {"agree": 1, "disagree": 0}, "mean_difference": 2.55, "mean_absolute_difference_as_percent_of_the_mean_size": 5.6, "mean_absolute_difference_in_changes_between_members_as_percent_of_their_mean_size": 4.5}, "ωB97M-V in C-PCM against ωB97M-V": {"on_each_member's_sign": {"agree": 2, "disagree": 0}, "on_each_pair's_order": {"agree": 1, "disagree": 0}, "mean_difference": -1.7, "mean_absolute_difference_as_percent_of_the_mean_size": 3.7, "mean_absolute_difference_in_changes_between_members_as_percent_of_their_mean_size": 0.0}}}, {"quantity": "the path's highest free energy above the separate reactants at 25 °C, in kJ/mol", "methods_and_checks": ["Each cluster is a free molecule, whose name gives the bond that breaks after a dash, or as atoms 1 and 2 of its SMILES, and one step's rate isn't a film's etch rate. The functionals' values are def2-TZVPD single points by PySCF 2.15.1, in SMD water unless another continuum is named, on B3LYP-D4's structures, which a learned potential proposed, and with B3LYP-D4's vibrations. Any CCSD(T) is Psi4 1.11's DLPNO, with MP2's correction to the basis limit and ωB97M-V's solvation. The separate reactants are the cluster alone, and the etchant with its waters, each at 1 mol/L but for water, which is pure. Every method's barrier is along the path whose top is the lowest found by ωB97M-V, though it may start from a minimum beside that path, and every method's highest free energy is on that same path, which needn't be the lowest by the other methods. These calculations missed their check against measurements. ωB97M-V's barriers are 13 kJ/mol (17%) off on average for molecules in water, and order 49 of 53 clearly different pairs rightly, but its differences are about as far off as the measured ones are large. Against films' etch rates it's 27 kJ/mol (30%) off for Si, Ge and their compounds, and 44 (54%) too low for metals' oxides. It orders only 24 of 35 clear pairs of films rightly, and wrongly makes nitride faster than silica in dilute HF, and Ge slower than Si in H₂O₂."], "members": [{"member": "Si(OH)₃–NHSiH₃", "ωB97M-V": 57.8, "PBE0-D3(BJ)": 52.7, "r²SCAN-D4": 41.0, "LC-ωPBE-D3(BJ)": 59.8, "ωB97M-V in C-PCM": 56.1}, {"member": "SiF₃–NHSiH₃", "ωB97M-V": 33.3, "PBE0-D3(BJ)": 34.6, "r²SCAN-D4": 29.1, "LC-ωPBE-D3(BJ)": 36.4, "ωB97M-V in C-PCM": 31.6}], "agreement": {"margin": 4.0, "all methods": {"on_each_member's_sign": {"agree": 2, "disagree": 0}, "on_each_pair's_order": {"agree": 1, "disagree": 0}}, "PBE0-D3(BJ) against ωB97M-V": {"on_each_member's_sign": {"agree": 2, "disagree": 0}, "on_each_pair's_order": {"agree": 1, "disagree": 0}, "mean_difference": -1.9, "mean_absolute_difference_as_percent_of_the_mean_size": 7.0, "mean_absolute_difference_in_changes_between_members_as_percent_of_their_mean_size": 26.1}, "r²SCAN-D4 against ωB97M-V": {"on_each_member's_sign": {"agree": 2, "disagree": 0}, "on_each_pair's_order": {"agree": 1, "disagree": 0}, "mean_difference": -10.5, "mean_absolute_difference_as_percent_of_the_mean_size": 23.1, "mean_absolute_difference_in_changes_between_members_as_percent_of_their_mean_size": 51.4}, "LC-ωPBE-D3(BJ) against ωB97M-V": {"on_each_member's_sign": {"agree": 2, "disagree": 0}, "on_each_pair's_order": {"agree": 1, "disagree": 0}, "mean_difference": 2.55, "mean_absolute_difference_as_percent_of_the_mean_size": 5.6, "mean_absolute_difference_in_changes_between_members_as_percent_of_their_mean_size": 4.5}, "ωB97M-V in C-PCM against ωB97M-V": {"on_each_member's_sign": {"agree": 2, "disagree": 0}, "on_each_pair's_order": {"agree": 1, "disagree": 0}, "mean_difference": -1.7, "mean_absolute_difference_as_percent_of_the_mean_size": 3.7, "mean_absolute_difference_in_changes_between_members_as_percent_of_their_mean_size": 0.0}}}]}